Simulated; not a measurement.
{"property": "ideal tensile strength", "host": "Mo", "host_structure": "bcc", "load": "tension along [1 0 0]", "guest": "Nb on 1 of 16 Mo sites", "cell": "Mo15Nb", "series": ["The ideal strength of bcc Mo in tension along [1 0 0], with a guest on 1 of 16 Mo sites", "The ideal strength of bcc Mo in tension along [1 0 0], by its share of Nb on Mo sites"], "definition": "The crystal is stretched along [1 0 0], which is z, with its atoms and the other five stresses relaxed. The x axis is along [0 1 0]. The guests form an ordered, neutral superlattice, whether or not so much would dissolve. Its planes of guests can set the peak, so a random solution's strength may be quite different. The ideal strength is the first peak of the true stress against the engineering strain, along a path that keeps the cell's periodicity and the symmetry that the load leaves. It is an upper bound for a crystal with no defects, and real ones usually fail far below it.", "method": "r²SCAN, PBEsol and RPBE each relaxed the crystal and followed its own path, in VASP 6.6.1 (a patched build), in a cell of 16 atoms with 432 k-points and Methfessel–Paxton smearing of 0.2 eV. All values are from plane waves to 600 eV and the PAW datasets Mo_sv_GW and Nb_sv_GW. Stresses were corrected for the basis's Pulay stress. An optimiser of ours relaxed whatever the load's symmetry leaves free, until what was left should change the stress by about 1% or 0.02 GPa, though a point, even the peak, can be some 6% high where the crystal is about to give way. The highest point was then nudged, within that symmetry, and relaxed again more tightly. A fall of under 2% or 0.12 GPa isn't counted as a peak. The peak is the highest calculated point, so its strain can be off by half a step, and its stress can be about 2% low. The runs had no spin, and at the highest stress a start from parallel moments found no lower state. With no load, the cell was also relaxed from a shake, which found nothing over 0.015 eV lower. The pure host's path, on its own usual k-mesh, was tested near its highest stress, and further back if it was unstable there. The test took the phonons by finite displacements (Phonopy), at the 32 wavevectors of a supercell of 32 atoms with 216 k-points, and long waves in every direction from the elastic constants under that stress. It misses instabilities at other wavevectors, and any that has healed by that strain. Wavevectors are in the conventional cell's reciprocal vectors. There is no spin–orbit coupling, zero-point motion or temperature.", "known_errors": "Values of this sort haven't been checked against measurements. In a sample of cases, a finer k-mesh with less smearing moved most peaks by under 1%, but several metals' by up to 7%. Where a curve pauses, the mesh can also decide whether that pause counts as the first peak, and so change the value severalfold. Single points in a second code, our DFT code, on the same structures gave most peak stresses within 2%, and all over 1 GPa within 6%. A metal's first slope is less certain than its peak. In tests of a metal with a guest, the finer mesh moved changes from the pure host of under 20% by up to 2 percentage points, so a smaller change means little.", "peak_stress_GPa": {"r2SCAN": 31.0, "PBEsol": 29.9, "RPBE": 27.1}, "strain_at_the_peak_percent": {"r2SCAN": 12.5, "PBEsol": 12.5, "RPBE": 12.5}, "how_the_path_ends": {"r2SCAN, PBEsol and RPBE": "The stress passes through a smooth peak."}, "earlier_instability": "Whether a distortion that the path forbids sets in earlier wasn't tested. In r²SCAN, in the pure host, no tested phonon or long wave is clearly unstable at a strain of 12.5%, where the stress is 100% of its highest.", "pure_host_peak_stress_on_the_same_k_points_GPa": {"r2SCAN": 31.6, "PBEsol": 30.1, "RPBE": 27.4}, "agreement_on_the_change": "Every method is within 2 percentage points of zero.", "unstrained_crystal": {"space_group": "Pm-3m (221)", "conventional_cell_to_which_the_indices_refer_as_a_mean_over_the_supercell": {"r2SCAN": {"a_ang": 3.16}, "PBEsol": {"a_ang": 3.139}, "RPBE": {"a_ang": 3.185}}, "volume_that_the_guest_adds_good_to_about_1_r2SCAN_ang3": 2.2, "structure_r2SCAN": {"cell_ang": [[0.0, 6.321, 0.0], [6.321, 0.0, 0.0], [0.0, 0.0, -6.321]], "atoms_ang": ["Mo 1.588 4.733 -4.733", "Mo 4.733 1.588 -4.733", "Mo 0.000 0.000 -3.160", "Mo 1.588 1.588 -1.588", "Mo 3.160 0.000 0.000", "Mo 0.000 3.160 0.000", "Mo 1.588 1.588 -4.733", "Mo 3.160 3.160 -3.160", "Mo 4.733 1.588 -1.588", "Mo 1.588 4.733 -1.588", "Mo 3.160 3.160 0.000", "Mo 4.733 4.733 -4.733", "Mo 0.000 3.160 -3.160", "Mo 3.160 0.000 -3.160", "Mo 4.733 4.733 -1.588", "Nb 0.000 0.000 0.000"]}}, "path_r2SCAN": {"columns": ["strain_percent", "stress_GPa", "energy_meV_per_atom", "volume_change_percent", "strain_along_x_percent", "strain_along_y_percent", "the_Mo–Mo_bond_that_stretches_most_ang"], "rows": ["0.0 | 0.03 | 0.0 | 0.0 | 0.0 | 0.0 | 3.176", "1.0 | 3.92 | 1.9 | 0.5 | -0.3 | -0.3 | 3.209", "2.5 | 9.33 | 11.7 | 1.2 | -0.6 | -0.6 | 3.259", "5.0 | 17.5 | 44.3 | 2.5 | -1.2 | -1.2 | 3.344", "7.5 | 24.3 | 94.5 | 3.7 | -1.8 | -1.8 | 3.43", "10.0 | 29.0 | 157.8 | 4.7 | -2.4 | -2.4 | 3.517", "12.5 | 31.0 | 228.2 | 5.4 | -3.2 | -3.2 | 3.618", "15.0 | 30.4 | 298.9 | 5.8 | -4.1 | -4.1 | 3.75", "17.5 | 28.8 | 365.7 | 6.0 | -5.0 | -5.0 | 3.888"]}, "path_PBEsol_strain_percent_and_stress_GPa": "0.0 0.0; 1.0 3.86; 2.5 9.17; 5.0 17.0; 7.5 23.7; 10.0 28.3; 11.2 29.5; 12.5 29.9; 13.8 29.6; 15.0 28.5", "path_RPBE_strain_percent_and_stress_GPa": "0.0 0.0; 1.0 3.52; 2.5 8.36; 5.0 15.5; 7.5 21.5; 10.0 25.6; 11.2 26.7; 12.5 27.1; 13.8 26.9; 15.0 25.9", "at_the_highest_stress_r2SCAN": {"space_group": "P4/mmm (123)", "stresses_xx_yy_zz_yz_xz_xy_GPa_tension_positive": [-0.01, -0.01, 31.0, 0.0, 0.0, 0.0], "bonds_in_the_cell_with_their_lengths_unstrained_and_here_ang": ["4 Mo–Mo: 3.18 to 3.62", "2 Mo–Nb: 3.16 to 3.56", "6 Mo–Mo: 3.16 to 3.56", "4 Mo–Mo: 3.14 to 3.49", "8 Mo–Mo: 2.73 to 2.81", "16 Mo–Mo: 2.74 to 2.82", "8 Mo–Nb: 2.75 to 2.83", "4 more sets", "12 Mo–Mo: 3.16 to 3.06", "4 Mo–Nb: 3.16 to 3.06", "8 Mo–Mo: 3.18 to 3.07"], "structure": {"cell_ang": [[0.0, 6.118, 0.0], [6.118, 0.0, 0.0], [0.0, 0.0, -7.111]], "atoms_ang": ["Mo 1.536 4.583 -5.302", "Mo 4.583 1.536 -5.302", "Mo 0.000 0.000 -3.556", "Mo 1.536 1.536 -1.809", "Mo 3.059 0.000 0.000", "Mo 0.000 3.059 0.000", "Mo 1.536 1.536 -5.302", "Mo 3.059 3.059 -3.556", "Mo 4.583 1.536 -1.809", "Mo 1.536 4.583 -1.809", "Mo 3.059 3.059 0.000", "Mo 4.583 4.583 -5.302", "Mo 0.000 3.059 -3.556", "Mo 3.059 0.000 -3.556", "Mo 4.583 4.583 -1.809", "Nb 0.000 0.000 0.000"]}}, "run_times": ["r²SCAN relaxation of the crystal, in VASP, 2 runs (1 atoms): 29 to 178 s each on 16 vCPUs (AMD EPYC).", "r²SCAN relaxations of the crystal with its guest, in VASP (16 atoms): 1,162 s on 32 vCPUs (Intel Xeon).", "r²SCAN relaxations along the path, in VASP, 5 runs (16 atoms): 872 to 1,592 s each on 32 vCPUs (AMD EPYC, Intel Xeon).", "r²SCAN relaxations along the path, in VASP, 2 runs (1 atoms): 404 to 839 s each on 16 vCPUs (AMD EPYC).", "r²SCAN phonons and stiffness of the unstrained crystal, in VASP (32 atoms): 2,504 s on 32 vCPUs (Intel Xeon).", "r²SCAN phonons and stiffness of the strained crystal, in VASP (32 atoms): 2,670 s on 32 vCPUs (Intel Xeon).", "r²SCAN single point at the peak, and a trial of moments, in VASP (16 atoms): 1,209 s on 32 vCPUs (AMD EPYC).", "PBEsol relaxation of the crystal, in VASP (16 atoms): 349 s on 32 vCPUs (AMD EPYC).", "PBEsol relaxations along the path, in VASP, 3 runs (16 atoms): 1,190 to 1,405 s each on 32 vCPUs (AMD EPYC).", "PBEsol relaxation of the crystal, in VASP (1 atoms): 20 s on 16 vCPUs (AMD EPYC).", "PBEsol relaxations along the path, in VASP (1 atoms): 135 s on 16 vCPUs (AMD EPYC).", "RPBE relaxation of the crystal, in VASP (16 atoms): 283 s on 32 vCPUs (Intel Xeon).", "RPBE relaxations along the path, in VASP, 3 runs (16 atoms): 219 to 1,612 s each on 32 vCPUs (AMD EPYC, Intel Xeon).", "RPBE relaxation of the crystal, in VASP (1 atoms): 20 s on 16 vCPUs (AMD EPYC).", "RPBE relaxations along the path, in VASP (1 atoms): 184 s on 16 vCPUs (AMD EPYC)."]}